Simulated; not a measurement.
{"formula": "Y2Pd4InSi3", "space_group": "P-4m2", "property": "Bader charges", "method": {"name": "r²SCAN, with Bader's analysis of the density", "program": "our DFT code", "known_error": "In our tests on over 100 crystals, our DFT code's and VASP's mean charges of an element differed by 0.01 e in the median, and by about 0.3 e at most, in perchlorates, where our DFT code's match a calculation with all the electrons."}, "notes": ["Sites are numbered by element in the order of the structure's list, and are given only where an element's atoms differ by 0.05 e or more.", "A Bader charge is not an oxidation state: in a salt it's usually smaller, and in an alloy it also counts how the atoms share the space.", "Our own script averages the atoms' charges, and gives any maximum of the density on a bond between two like atoms of a non-metal or metalloid to those atoms.", "Electrons between the atoms, as in an electride, count as an atom's unless the density has a maximum there."], "structure": {"cell": {"a": 4.147, "c": 10.528}, "sites": [["Y", "2g", 0, 0.5, 0.2393], ["Pd", "1a", 0, 0, 0], ["Pd", "1b", 0.5, 0.5, 0], ["Pd", "2g", 0, 0.5, 0.6519], ["In", "1c", 0.5, 0.5, 0.5], ["Si", "1d", 0, 0, 0.5], ["Si", "2g", 0, 0.5, 0.8746]], "relaxed_in": "r²SCAN", "starting_structure": "a guess, made by putting other elements into a known structure and scaling its cell"}, "values": {"mean_charges_e": {"Y": 1.8, "Pd": -1.08, "In": 0.38, "Si": 0.11}, "charges_of_unlike_sites_e": {"Pd1": -0.89, "Pd2": -0.89, "Pd3": -1.27, "Si1": -0.18, "Si2": 0.26}, "mean_basin_volumes_Å3": {"Y": 15.6, "Pd": 20.8, "In": 18.1, "Si": 16.1}}, "ground_state": {"method": "r²SCAN", "program": "our DFT code", "energy_above_hull_meV_per_atom": 67, "magnetic_order": "none"}, "run_times": {"this_property": ["Our DFT code, r²SCAN single point with Bader charges (10 atoms, 486 k-points): 41 s on 4 vCPUs (AMD EPYC)."]}}